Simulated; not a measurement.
{"formula": "Th2N2Po", "space_group": "I4/mmm", "property": "band gap", "method": {"name": "HSE06, without phonons or spin–orbit coupling, but for the values that name the coupling", "program": "dft", "known_error": "We have no test against measurement on compounds of Po or At, and in our tests on 56 of Tl, Pb or Bi, HSE06 without spin–orbit coupling missed the measured gap by 0.5 eV on average, and was usually too wide."}, "notes": ["HSE06's band edges were sought on its k-mesh, at points where the ground state's bands lie at or near their edges, and where its own levels pointed to a narrower gap. So a place that symmetry doesn't fix is usually taken from those bands, and is only rough.", "The change that spin–orbit coupling makes to the gap is from HSE06 made self-consistent with it.", "In our tests on 16 gaps under 4 eV, HSE06 with the coupling was 0.2 eV narrower than measured on average, and it can be 1 eV narrower in an ionic crystal.", "Coordinates of k are in the reciprocal axes of the conventional cell.", "The remaining notes are on the crystal's structure and ground state.", "Rough estimates, from structures that learned potentials relaxed, put some other structures of this formula higher, and DFT didn't calculate them.", "Nearly all the compounds of Po from which the hull is built are copies of like elements' compounds, so a missing competing phase is likelier than usual."], "structure": {"cell": {"a": 4.135, "c": 13.374}, "sites": [["Th", "4e", 0, 0, 0.3341], ["N", "4d", 0, 0.5, 0.25], ["Po", "2a", 0, 0, 0]], "relaxed_in": "r²SCAN", "starting_structure": "a guess, made by putting other elements into another crystal's structure, with its cell estimated from like compounds, by learned potentials and a fit to DFT's volumes"}, "values": {"band_gap_eV": 1.96, "gap_type": "indirect", "valence_top_at": "near k = (0.17, 0, 0)", "conduction_bottom_at": "zone-boundary point k = (0, 0, 1)", "least_direct_gap_eV": 2.07, "least_direct_gap_at": "Γ", "band_gap_with_spin_orbit_eV": 1.22, "least_direct_gap_with_spin_orbit_eV": 1.31}, "ground_state": {"method": "r²SCAN", "program": "dft", "energy_above_hull_meV_per_atom": 0, "band_gap_eV": 1.85, "band_gap_with_spin_orbit_eV": 1.17, "magnetic_order": "none"}, "run_times": {"this_property": ["HSE06 single point with band energies, 2 runs (5 atoms): 8 s (32 k-points, bands at 2 k-points) and 10 s (72 k-points, bands at 3 k-points) on 16 vCPUs (AMD EPYC).", "HSE06+SOC single point with band energies (5 atoms, 32 k-points, bands at 2 k-points): 70 s on 16 vCPUs (AMD EPYC).", "Together these used 23 vCPU-minutes."]}}